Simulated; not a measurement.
{"property": "how strain changes a point defect's energies", "host": "monoclinic HfO2", "formula": "HfO2", "defect": "In on a site of Hf paired with an interstitial H", "symbol": "In_Hf–H_i", "method": "Plane-wave PAW DFT, in a supercell of 144 sites with one k-point away from Γ, Gaussian smearing of 0.01 eV and no symmetry, at 0 K and without vibrations, dispersion or spin–orbit coupling. Each charge starts from its own lowest site, structure and spin, which a search of many sites, rebonded shapes and random moves had found in r²SCAN and HSE06, without strain and with an older build. HSE06 relaxed the atoms to 0.005 eV/Å without strain, and to 0.01 at each strain of the series. DD-r²SCAN, r²SCAN and HSEsol each moved the atoms again, without strain. Each method has its own lattice and elastic constants, and its cutoff's middle is 510 eV in HSE06, 570 eV in DD-r²SCAN, 570 eV in r²SCAN and 570 eV in HSEsol. DD-r²SCAN is a dielectric-dependent global hybrid on r²SCAN, whose 22.0% of exact exchange is the inverse of r²SCAN's optical permittivity. Each relaxed cell was searched for lower electronic states, with an open shell's net spin held. A strained one starts from the unstrained structure and magnetic order, so another form may come lower under strain. Dipoles come from the stress less the perfect supercell's, averaged over the defect's own symmetry. Charged formation energies have Kumagai and Oba's correction, with r²SCAN's static permittivity and its slope in the strain. Their dipoles take the band edge's own slope, in place of the program's estimated offset.", "known_error": "Against measurements, and as a share of their mean size, HSE06 missed the volumes of 12 dopants in Si, Ge, GaAs and diamond by 20% on average, the pressure shifts of 16 levels in Si, Ge, GaAs and InP by 19%, and the traceless dipoles of 6 defects in Si and diamond by 26%, with every clear sign right. Most of those levels' shifts are largely the band's own. No other host was checked, and so no oxide or nitride.", "definitions": "Strain and stress are positive in tension. The conventional cell's a lies along x and its b in the plane of x and y, and tensors are listed as xx, yy, zz, yz, xz and xy. The elastic dipole is minus the formation energy's slope in the strain, with the atoms' chemical potentials fixed. The relaxation volume is that energy's slope in the pressure, where 1 Å³ is 6.24 meV/GPa. It's the crystal's change of volume at a fixed number of sites. An atom's listed neighbours are only its nearest, and may leave out bonds that are over about a tenth longer. A charged defect's values depend on where its electrons go, and have the Fermi level tied to the valence band's top unless they name the conduction band. Where a strain splits either edge, dipoles and slopes take its mean, while the series takes the highest valence state and the lowest conduction one. Under biaxial strain the crystal is a film on the named plane with a free face, and under uniaxial stress a bar along the named direction with free sides, both by linear elasticity. The values hold only for the printed form and its copies under the host's symmetry. Any form on an unlike site or along an unlike bond wasn't strained, though it can lie close in energy and have slopes of the other sign.", "notes": ["At the charge -2: In the search this pair lay above its separated parts at every Fermi level, so it isn't bound, and would last only while they can't move.", "All the methods share a supercell and k-point that needn't have the host's symmetry. Where an unpaired electron has nearly equal orbitals to choose from, that can pick one or turn the dipole.", "r²SCAN has no value for the charge +1, since a carrier spread over the supercell.", "At a biaxial strain of -2% in HSE06, the charge -2 may have changed its form, as an atom moved 0.40 Å."], "host_crystal": {"space_group": "P2_1/c", "a_b_c_Å": {"HSE06": [5.127, 5.174, 5.302], "DD-r²SCAN": [5.102, 5.164, 5.274], "r²SCAN": [5.113, 5.182, 5.295], "HSEsol": [5.083, 5.153, 5.247]}, "β_in_HSE06_degrees": 99.6, "volume_per_atom_Å3": {"HSE06": 11.56, "DD-r²SCAN": 11.42, "r²SCAN": 11.53, "HSEsol": 11.3}, "bulk_modulus_GPa": {"HSE06": 209, "DD-r²SCAN": 202, "r²SCAN": 195, "HSEsol": 197}, "elastic_constants_in_HSE06_GPa": {"C11": 358, "C12": 180, "C13": 107, "C15": 45, "C22": 421, "C23": 174, "C25": -9, "C33": 305, "C35": 2, "C44": 97, "C46": -11, "C55": 101, "C66": 141}, "band_gap_eV": {"HSE06": 5.72, "DD-r²SCAN": 6.59, "r²SCAN": 4.59, "HSEsol": 5.64}, "gap_under_pressure_meV_per_GPa": {"HSE06": 0.4, "DD-r²SCAN": 7.8, "r²SCAN": 5.4, "HSEsol": 11.3}, "dipole_to_add_per_unit_charge_for_the_conduction_band_in_HSE06_eV": [0.9, 1.7, -2.1, 0.0, -2.7, 0.0]}, "states": [{"charge": 1, "net_spin_μB": 1, "structure_in_HSE06": {"point_group_within_0.04_Å": "1", "in_words": "One In has 6 O at 2.07 to 2.34 Å, and lies 0.16 Å from a site of Hf, which in the perfect crystal has 7 neighbours at a mean 2.15 Å. One H lies between the sites, with 1 O at 0.97 Å. The host's other largest moves are O by 0.32 Å. The largest moments, in μB, are 0.59 on O and 0.29 on O.", "nearest_atoms_Å": ["In -0.37 -1.27 0.02", "H 0.38 1.26 -0.04", "O 0.80 0.51 -0.50", "O 1.47 -2.15 0.38", "O -1.02 -2.65 -1.43", "O -1.83 0.01 1.04", "O -1.45 -2.73 1.26", "O -1.43 -0.05 -1.67", "O 0.45 -0.46 2.23", "O 0.07 0.26 4.41"]}, "Bader_charges_and_volumes_in_HSE06": "In +2.04 e and 11.2 Å³; H +0.59 e and 1.7 Å³; the perfect host's Hf +2.77 e and 9.8 Å³; the perfect host's O -1.39 e and 12.5 Å³", "elastic_dipole_eV": {"HSE06": [7.0, 8.0, 6.2, -1.7, 2.8, 1.3], "DD-r²SCAN": [6.1, 8.7, 5.4, -1.2, 2.8, 0.6], "HSEsol": [6.0, 8.0, 4.8, -1.9, 2.9, 1.6]}, "relaxation_volume_Å3": {"HSE06": 4.8, "DD-r²SCAN": 4.1, "HSEsol": 3.8}, "relaxation_volume_with_the_Fermi_level_at_the_conduction_band_Å3": {"HSE06": 4.9, "DD-r²SCAN": 5.3, "HSEsol": 5.6}, "slopes_of_the_formation_energy": {"meV_per_%_of_biaxial_strain": {"(0 0 1)": {"HSE06": -84, "DD-r²SCAN": -88, "HSEsol": -88}}, "meV_per_%_of_strain_under_uniaxial_stress": {"[1 0 0]": {"HSE06": -18, "DD-r²SCAN": -8, "HSEsol": -9}}}}, {"charge": 0, "net_spin_μB": 0, "structure_in_HSE06": {"point_group_within_0.1_Å": "1", "in_words": "One In has 6 O at 2.08 to 2.23 Å and 1 O at 2.39 Å, and lies on a site of Hf, which in the perfect crystal has 7 neighbours at a mean 2.15 Å. One H lies between the sites, with 1 O at 0.97 Å.", "nearest_atoms_Å": ["In -0.37 -1.24 0.05", "H 0.38 1.22 -0.07", "O 0.79 0.52 -0.61", "O 1.47 -2.18 0.29", "O -1.04 -2.63 -1.44", "O -1.49 -2.73 1.24", "O 0.43 -0.44 1.96", "O -1.96 0.00 1.01", "O -1.47 -0.04 -1.70"]}, "Bader_charges_and_volumes_in_HSE06": "In +2.05 e and 11.0 Å³; H +0.59 e and 1.7 Å³", "elastic_dipole_eV": {"HSE06": [6.7, 5.8, 4.2, -1.2, 0.9, 2.3], "DD-r²SCAN": [6.2, 5.6, 3.7, -1.1, 0.9, 2.4], "r²SCAN": [6.6, 5.9, 4.0, -1.0, 1.0, 2.4], "HSEsol": [6.1, 5.3, 3.8, -1.0, 0.9, 2.3]}, "relaxation_volume_Å3": {"HSE06": 4.0, "DD-r²SCAN": 3.7, "r²SCAN": 4.1, "HSEsol": 3.8}, "slopes_of_the_formation_energy": {"meV_per_%_of_biaxial_strain": {"(0 0 1)": {"HSE06": -82, "DD-r²SCAN": -80, "r²SCAN": -84, "HSEsol": -76}}, "meV_per_%_of_strain_under_uniaxial_stress": {"[1 0 0]": {"HSE06": -35, "DD-r²SCAN": -33, "r²SCAN": -34, "HSEsol": -32}}}}, {"charge": -2, "net_spin_μB": 0, "structure_in_HSE06": {"point_group_within_0.1_Å": "1", "in_words": "One In has 7 O at 2.09 to 2.40 Å, and lies on a site of Hf, which in the perfect crystal has 7 neighbours at a mean 2.15 Å. One H lies between the sites, with 2 Hf at 1.98 to 2.06 Å, 4 O at 2.14 to 2.29 Å and 1 Hf at 2.36 Å. The host's other largest moves are O by 0.39 Å.", "nearest_atoms_Å": ["In 0.26 0.05 -1.55", "H -0.25 -0.07 1.53", "Hf -0.19 -2.00 1.10", "Hf -0.67 0.01 3.55", "O 2.01 1.14 -1.25", "O 1.42 -1.50 -2.39", "O -1.40 1.58 2.30", "O -2.03 -1.10 2.10", "O 1.24 -0.90 0.19", "O -0.47 1.50 -3.01", "O -1.38 -1.09 -0.55", "O -0.90 1.61 -0.34", "O 0.46 -1.62 3.05", "Hf -2.38 0.42 0.65", "O -0.98 -1.09 -3.27"]}, "Bader_charges_and_volumes_in_HSE06": "In +2.05 e and 11.0 Å³; H -0.53 e and 5.7 Å³", "elastic_dipole_eV": {"HSE06": [16.5, 4.9, 4.7, -2.4, -2.4, 0.2], "DD-r²SCAN": [18.1, 4.3, 7.1, -2.8, -2.5, -0.2], "r²SCAN": [17.7, 4.8, 6.8, -2.7, -2.3, -0.2], "HSEsol": [18.6, 4.2, 9.1, -2.5, -3.2, 0.1]}, "relaxation_volume_Å3": {"HSE06": 7.6, "DD-r²SCAN": 9.7, "r²SCAN": 9.6, "HSEsol": 11.2}, "relaxation_volume_with_the_Fermi_level_at_the_conduction_band_Å3": {"HSE06": 7.5, "DD-r²SCAN": 7.2, "r²SCAN": 7.9, "HSEsol": 7.6}, "slopes_of_the_formation_energy": {"meV_per_%_of_biaxial_strain": {"(0 0 1)": {"HSE06": -180, "DD-r²SCAN": -163, "r²SCAN": -168, "HSEsol": -151}}, "meV_per_%_of_strain_under_uniaxial_stress": {"[1 0 0]": {"HSE06": -152, "DD-r²SCAN": -172, "r²SCAN": -164, "HSEsol": -179}}}}], "levels": [{"transition": "(+1/0)", "above_the_valence_band_eV": {"HSE06": 0.4, "DD-r²SCAN": 0.82, "HSEsol": 0.36}, "growth_of_its_distance_from_the_valence_band_meV_per_GPa": {"HSE06": -5, "DD-r²SCAN": -3, "HSEsol": 0}, "growth_of_its_distance_from_the_conduction_band_meV_per_GPa": {"HSE06": 5, "DD-r²SCAN": 10, "HSEsol": 11}}, {"transition": "(0/-2)", "above_the_valence_band_eV": {"HSE06": 4.36, "DD-r²SCAN": 4.84, "r²SCAN": 3.55, "HSEsol": 4.4}, "growth_of_its_distance_from_the_valence_band_meV_per_GPa": {"HSE06": 11, "DD-r²SCAN": 19, "r²SCAN": 17, "HSEsol": 23}, "growth_of_its_distance_from_the_conduction_band_meV_per_GPa": {"HSE06": -11, "DD-r²SCAN": -11, "r²SCAN": -12, "HSEsol": -12}}], "agreement_of_the_methods": "Each of the defect's volumes and slopes has 3 to 4 methods. Of the 15 that aren't close to zero, they agree on every sign, and their range is a median 15% of the largest size. They agree on the order of the charges' volumes.", "series_in_HSE06": {"hydrostatic_pressure": {"volume_change_%": [-1.5, 0.0, 1.5], "pressure_GPa": [3.05, 0.0, -3.16], "band_gap_eV": [5.732, 5.718, 5.723], "charge_+1": {"change_in_formation_energy_meV": [86, 0, -100], "the_same_at_the_conduction_band_meV": [100, 0, -96], "mean_distance_from_In_to_its_5_nearest_O_Å": [2.142, 2.151, 2.16], "mean_distance_from_H_to_its_1_nearest_O_Å": [0.969, 0.97, 0.97]}, "charge_0": {"change_in_formation_energy_meV": [74, 0, -83], "mean_distance_from_In_to_its_6_nearest_O_Å": [2.176, 2.183, 2.191], "mean_distance_from_H_to_its_1_nearest_O_Å": [0.968, 0.969, 0.97]}, "charge_-2": {"change_in_formation_energy_meV": [173, 0, -132], "mean_distance_from_In_to_its_6_nearest_O_Å": [2.177, 2.188, 2.199], "mean_distance_from_H_to_its_2_nearest_Hf_Å": [1.998, 2.022, 2.058]}, "(+1/0)_above_the_valence_band_eV": [0.39, 0.402, 0.419], "(0/-2)_above_the_valence_band_eV": [4.408, 4.334]}, "biaxial_strain_on_(0 0 1)": {"strain_%": [-2.0, -1.0, 0.0, 1.0, 2.0], "stress_GPa": [-8.91, -4.41, 0.0, 4.24, 8.28], "volume_change_per_unit_strain": 1.08, "band_gap_eV": [5.882, 5.782, 5.718, 5.67, 5.63], "rise_of_the_valence_top_beyond_its_mean_slope_meV": [-37, -8, 0, -7, -28], "charge_+1": {"change_in_formation_energy_meV": [134, 77, 0, -91, -194], "the_same_at_the_conduction_band_meV": [298, 140, 0, -139, -282], "mean_distance_from_In_to_its_5_nearest_O_Å": [2.12, 2.135, 2.151, 2.167, 2.184], "mean_distance_from_H_to_its_1_nearest_O_Å": [0.97, 0.97, 0.97, 0.969, 0.969]}, "charge_0": {"change_in_formation_energy_meV": [169, 83, 0, -82, -166], "mean_distance_from_In_to_its_6_nearest_O_Å": [2.155, 2.169, 2.183, 2.197, 2.211], "mean_distance_from_H_to_its_1_nearest_O_Å": [0.971, 0.97, 0.969, 0.968, 0.968]}, "charge_-2": {"change_in_formation_energy_meV": [314, 171, 0, -173, -335], "mean_distance_from_In_to_its_6_nearest_O_Å": [2.166, 2.177, 2.188, 2.201, 2.215], "mean_distance_from_H_to_its_2_nearest_Hf_Å": [2.24, 2.158, 2.022, 2.001, 1.992]}, "(+1/0)_above_the_valence_band_eV": [0.436, 0.408, 0.402, 0.41, 0.43]}, "uniaxial_stress_along_[1 0 0]": {"strain_%": [-1.0, 0.0, 1.0], "stress_GPa": [-2.48, 0.0, 2.59], "volume_change_per_unit_strain": 0.49, "band_gap_eV": [5.737, 5.718, 5.7], "charge_+1": {"change_in_formation_energy_meV": [13, 0, -24], "the_same_at_the_conduction_band_meV": [32, 0, -42], "mean_distance_from_In_to_its_5_nearest_O_Å": [2.147, 2.151, 2.155], "mean_distance_from_H_to_its_1_nearest_O_Å": [0.969, 0.97, 0.97]}, "charge_0": {"change_in_formation_energy_meV": [32, 0, -37], "mean_distance_from_In_to_its_6_nearest_O_Å": [2.182, 2.183, 2.185], "mean_distance_from_H_to_its_1_nearest_O_Å": [0.969, 0.969, 0.969]}, "charge_-2": {"change_in_formation_energy_meV": [154, 0, -148], "mean_distance_from_In_to_its_6_nearest_O_Å": [2.185, 2.188, 2.191], "mean_distance_from_H_to_its_2_nearest_Hf_Å": [2.022, 2.022, 2.02]}, "(+1/0)_above_the_valence_band_eV": [0.42, 0.402, 0.388]}}, "run_times": ["HSE06 relaxation and search for lower states of the perfect supercell, in the DFT code (144 atoms): 42 s on one H200.", "HSE06 relaxation and search for lower states, in the DFT code, 3 runs (145 atoms): 45 to 54 s each on one H100.", "HSE06 relaxations and searches for lower states under strain of the perfect supercell, in the DFT code, 2 runs (144 atoms): 76 to 92 s each on one H200.", "HSE06 relaxations and searches for lower states under strain of the perfect supercell, in the DFT code (144 atoms): 138 s on one H100.", "HSE06 relaxations and searches for lower states under strain, in the DFT code, 3 runs (145 atoms): 290 to 322 s each on one H100.", "DD-r²SCAN relaxation and search for lower states of the perfect supercell, in the DFT code (144 atoms): 56 s on one H200.", "DD-r²SCAN relaxation and search for lower states, in the DFT code, 3 runs (145 atoms): 56 to 80 s each on one H100.", "r²SCAN relaxation and search for lower states of the perfect supercell, in the DFT code (144 atoms): 178 s on 16 vCPUs (AMD EPYC).", "r²SCAN relaxation and search for lower states, in the DFT code, 3 runs (145 atoms): 431 to 1,166 s each on 16 vCPUs (Intel Xeon).", "HSEsol relaxation and search for lower states of the perfect supercell, in the DFT code (144 atoms): 58 s on one H100.", "HSEsol relaxation and search for lower states, in the DFT code, 3 runs (145 atoms): 57 to 65 s each on one H100."]}